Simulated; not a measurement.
{"series": "Diffusion of Cr in place of Rh, with one Rh vacancy, along grain boundaries of RhAl (CsCl type)", "what_changes": "the boundary", "about": "These values are gathered from the members' own records, and the series may have further members that aren't given here. A pair of members is compared in the methods that have both. The methods disagree on it if two put it in opposite orders, each by more than any stated margin, and it's otherwise too close to tell if one is within that margin. Signs are counted likewise. A percentage is null where the mean size is within the margin. Agreement between methods doesn't show that they're right.", "quantities": [{"quantity": "migration barrier in the easiest direction, in eV", "methods_and_checks": ["r²SCAN forms and saddles in the DFT code, from a learned potential's search, with the other methods as single points on those structures, scaled to their own lattices. They're at 0 K, with one defect in a small periodic cell. Each migration barrier counts from the lowest state in its own cell, so a boundary that binds the mover can have a higher one than the crystal and still carry more. A migration barrier leaves out the cost of forming the defect. Antisites weren't sought beside a guest, while one of the host's own defects stands for any small group that was found with that atom less or more. Too few measurements could be compared to pass or fail our migration barriers in conducting compounds. The mean error of r²SCAN was 1.56 eV for 3 loosely measured activation energies of guests in films of TiN (205% of their size, with all of ours too high). Such measurements disagree widely, and a film may have open gaps between its grains."], "members": [{"member": "Σ3 (112)[1-10] symmetric tilt boundary", "note": "For Cr in place of Rh, with one Rh vacancy, at the boundary: in this narrow cell it can travel through its periodic image, by a closed row of displaced atoms or by leaving a part of itself behind, which is no lone defect's route. Such forms, and the hops whose proposed paths do so, were set aside. For Cr in place of Rh, with one Rh vacancy, at the boundary: its route along [1-10] passes a form with an atom on another element's site, and such routes weren't sought systematically.", "r²SCAN": 3.3, "PBEsol": 3.19, "RPBE": 2.87}, {"member": "Σ5 (310)[001] symmetric tilt boundary", "r²SCAN": 1.96, "PBEsol": 1.82, "RPBE": 1.67}, {"member": "Σ3 (111)[1-10] symmetric tilt boundary", "note": "For Cr in place of Rh, with one Rh vacancy, at the boundary: its route along [1-10] passes a form with an atom on another element's site, and such routes weren't sought systematically.", "r²SCAN": 2.21, "PBEsol": 2.06, "RPBE": 1.82}], "agreement": {"margin": 0.05, "PBEsol against r²SCAN": {"on_each_member's_sign": {"agree": 3, "disagree": 0}, "on_each_pair's_order": {"agree": 3, "disagree": 0}, "mean_difference": -0.133, "mean_absolute_difference_as_percent_of_the_mean_size": 5.4, "mean_absolute_difference_in_changes_between_members_as_percent_of_their_mean_size": 3.0}, "RPBE against r²SCAN": {"on_each_member's_sign": {"agree": 3, "disagree": 0}, "on_each_pair's_order": {"agree": 3, "disagree": 0}, "mean_difference": -0.37, "mean_absolute_difference_as_percent_of_the_mean_size": 14.9, "mean_absolute_difference_in_changes_between_members_as_percent_of_their_mean_size": 10.4}}}, {"quantity": "segregation energy of the lowest state, in eV (negative where it's bound)", "methods_and_checks": ["r²SCAN forms and saddles in the DFT code, from a learned potential's search, with the other methods as single points on those structures, scaled to their own lattices. They're at 0 K, with one defect in a small periodic cell. Each migration barrier counts from the lowest state in its own cell, so a boundary that binds the mover can have a higher one than the crystal and still carry more. A migration barrier leaves out the cost of forming the defect. Antisites weren't sought beside a guest, while one of the host's own defects stands for any small group that was found with that atom less or more. Too few measurements could be compared to pass or fail our migration barriers in conducting compounds. The mean error of r²SCAN was 1.56 eV for 3 loosely measured activation energies of guests in films of TiN (205% of their size, with all of ours too high). Such measurements disagree widely, and a film may have open gaps between its grains. The perfect crystal's energy, from which a segregation energy counts, is corrected to a cell of 432 sites, by r²SCAN's change there, in every method. "], "members": [{"member": "Σ3 (112)[1-10] symmetric tilt boundary", "note": "For Cr in place of Rh, with one Rh vacancy, at the boundary: in this narrow cell it can travel through its periodic image, by a closed row of displaced atoms or by leaving a part of itself behind, which is no lone defect's route. Such forms, and the hops whose proposed paths do so, were set aside. For Cr in place of Rh, with one Rh vacancy, at the boundary: its route along [1-10] passes a form with an atom on another element's site, and such routes weren't sought systematically.", "r²SCAN": -0.48, "PBEsol": -0.32, "RPBE": -0.33}, {"member": "Σ5 (310)[001] symmetric tilt boundary", "r²SCAN": -0.85, "PBEsol": -0.62, "RPBE": -0.68}, {"member": "Σ3 (111)[1-10] symmetric tilt boundary", "note": "For Cr in place of Rh, with one Rh vacancy, at the boundary: its route along [1-10] passes a form with an atom on another element's site, and such routes weren't sought systematically.", "r²SCAN": -0.54, "PBEsol": -0.45, "RPBE": -0.38}], "agreement": {"margin": 0.05, "PBEsol against r²SCAN": {"on_each_member's_sign": {"agree": 3, "disagree": 0}, "on_each_pair's_order": {"agree": 3, "disagree": 0}, "mean_difference": 0.16, "mean_absolute_difference_as_percent_of_the_mean_size": 25.7, "mean_absolute_difference_in_changes_between_members_as_percent_of_their_mean_size": 37.8}, "RPBE against r²SCAN": {"on_each_member's_sign": {"agree": 3, "disagree": 0}, "on_each_pair's_order": {"agree": 2, "disagree": 0, "too_close_to_tell": 1}, "mean_difference": 0.16, "mean_absolute_difference_as_percent_of_the_mean_size": 25.7, "mean_absolute_difference_in_changes_between_members_as_percent_of_their_mean_size": 5.4}}}, {"quantity": "migration barrier in the easiest direction less the perfect crystal's, in eV", "methods_and_checks": ["r²SCAN forms and saddles in the DFT code, from a learned potential's search, with the other methods as single points on those structures, scaled to their own lattices. They're at 0 K, with one defect in a small periodic cell. Each migration barrier counts from the lowest state in its own cell, so a boundary that binds the mover can have a higher one than the crystal and still carry more. A migration barrier leaves out the cost of forming the defect. Antisites weren't sought beside a guest, while one of the host's own defects stands for any small group that was found with that atom less or more. Too few measurements could be compared to pass or fail our migration barriers in conducting compounds. The mean error of r²SCAN was 1.56 eV for 3 loosely measured activation energies of guests in films of TiN (205% of their size, with all of ours too high). Such measurements disagree widely, and a film may have open gaps between its grains."], "members": [{"member": "Σ3 (112)[1-10] symmetric tilt boundary", "note": "For Cr in place of Rh, with one Rh vacancy, at the boundary: in this narrow cell it can travel through its periodic image, by a closed row of displaced atoms or by leaving a part of itself behind, which is no lone defect's route. Such forms, and the hops whose proposed paths do so, were set aside. For Cr in place of Rh, with one Rh vacancy, at the boundary: its route along [1-10] passes a form with an atom on another element's site, and such routes weren't sought systematically.", "r²SCAN": -0.62, "PBEsol": -0.63, "RPBE": -0.57}, {"member": "Σ5 (310)[001] symmetric tilt boundary", "r²SCAN": -1.97, "PBEsol": -2.0, "RPBE": -1.78}, {"member": "Σ3 (111)[1-10] symmetric tilt boundary", "note": "For Cr in place of Rh, with one Rh vacancy, at the boundary: its route along [1-10] passes a form with an atom on another element's site, and such routes weren't sought systematically.", "r²SCAN": -1.71, "PBEsol": -1.76, "RPBE": -1.63}], "agreement": {"margin": 0.05, "PBEsol against r²SCAN": {"on_each_member's_sign": {"agree": 3, "disagree": 0}, "on_each_pair's_order": {"agree": 3, "disagree": 0}, "mean_difference": -0.03, "mean_absolute_difference_as_percent_of_the_mean_size": 2.1, "mean_absolute_difference_in_changes_between_members_as_percent_of_their_mean_size": 3.0}, "RPBE against r²SCAN": {"on_each_member's_sign": {"agree": 3, "disagree": 0}, "on_each_pair's_order": {"agree": 3, "disagree": 0}, "mean_difference": 0.107, "mean_absolute_difference_as_percent_of_the_mean_size": 7.4, "mean_absolute_difference_in_changes_between_members_as_percent_of_their_mean_size": 10.4}}}, {"quantity": "activation energy of that mover's dilute flux in the easiest direction less the perfect crystal's, in eV (with the segregation energy counted)", "methods_and_checks": ["r²SCAN forms and saddles in the DFT code, from a learned potential's search, with the other methods as single points on those structures, scaled to their own lattices. They're at 0 K, with one defect in a small periodic cell. Each migration barrier counts from the lowest state in its own cell, so a boundary that binds the mover can have a higher one than the crystal and still carry more. A migration barrier leaves out the cost of forming the defect. Antisites weren't sought beside a guest, while one of the host's own defects stands for any small group that was found with that atom less or more. Too few measurements could be compared to pass or fail our migration barriers in conducting compounds. The mean error of r²SCAN was 1.56 eV for 3 loosely measured activation energies of guests in films of TiN (205% of their size, with all of ours too high). Such measurements disagree widely, and a film may have open gaps between its grains. The perfect crystal's energy, from which a segregation energy counts, is corrected to a cell of 432 sites, by r²SCAN's change there, in every method. "], "members": [{"member": "Σ3 (112)[1-10] symmetric tilt boundary", "note": "For Cr in place of Rh, with one Rh vacancy, at the boundary: in this narrow cell it can travel through its periodic image, by a closed row of displaced atoms or by leaving a part of itself behind, which is no lone defect's route. Such forms, and the hops whose proposed paths do so, were set aside. For Cr in place of Rh, with one Rh vacancy, at the boundary: its route along [1-10] passes a form with an atom on another element's site, and such routes weren't sought systematically.", "r²SCAN": -1.1, "PBEsol": -0.95, "RPBE": -0.9}, {"member": "Σ5 (310)[001] symmetric tilt boundary", "r²SCAN": -2.81, "PBEsol": -2.62, "RPBE": -2.46}, {"member": "Σ3 (111)[1-10] symmetric tilt boundary", "note": "For Cr in place of Rh, with one Rh vacancy, at the boundary: its route along [1-10] passes a form with an atom on another element's site, and such routes weren't sought systematically.", "r²SCAN": -2.25, "PBEsol": -2.21, "RPBE": -2.01}], "agreement": {"margin": 0.05, "PBEsol against r²SCAN": {"on_each_member's_sign": {"agree": 3, "disagree": 0}, "on_each_pair's_order": {"agree": 3, "disagree": 0}, "mean_difference": 0.127, "mean_absolute_difference_as_percent_of_the_mean_size": 6.2, "mean_absolute_difference_in_changes_between_members_as_percent_of_their_mean_size": 8.8}, "RPBE against r²SCAN": {"on_each_member's_sign": {"agree": 3, "disagree": 0}, "on_each_pair's_order": {"agree": 3, "disagree": 0}, "mean_difference": 0.263, "mean_absolute_difference_as_percent_of_the_mean_size": 12.8, "mean_absolute_difference_in_changes_between_members_as_percent_of_their_mean_size": 8.8}}}]}